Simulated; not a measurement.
{"formula": "BaHfIr", "space_group": "P4/nmm", "property": "Bader charges", "method": {"name": "r²SCAN, with Bader's analysis of the density", "program": "our DFT code", "known_error": "In our tests on over 100 crystals, our DFT code's and VASP's mean charges of an element differed by 0.01 e in the median, and by about 0.3 e at most, in perchlorates, where our DFT code's match a calculation with all the electrons."}, "notes": ["A Bader charge is not an oxidation state: in a salt it's usually smaller, and in an alloy it also counts how the atoms share the space.", "Our own script averages the atoms' charges, and gives any maximum of the density on a bond between two like atoms of a non-metal or metalloid to those atoms.", "Electrons between the atoms, as in an electride, count as an atom's unless the density has a maximum there.", "The values leave out spin–orbit coupling."], "caution": "The crystal's structure or ground state is in some doubt; see the notes after the results.", "values": {"mean_charges_e": {"Ba": 1.07, "Hf": 1.46, "Ir": -2.53}, "mean_basin_volumes_Å3": {"Ba": 38.7, "Hf": 15.7, "Ir": 43.0}}, "structure": {"origin_choice": 2, "cell": {"a": 4.506, "c": 9.587}, "sites": [["Ba", "2c", 0.25, 0.25, 0.3134], ["Hf", "2a", 0.75, 0.25, 0], ["Ir", "2c", 0.25, 0.25, 0.8548]], "relaxed_in": "r²SCAN", "starting_structure": "a guess, made by putting other elements into a known structure and scaling its cell"}, "ground_state": {"method": "r²SCAN", "program": "our DFT code", "energy_above_hull_meV_per_atom": 99, "magnetic_order": "none"}, "notes_on_the_results": {"notes": ["The remaining notes are on the crystal's structure and ground state.", "The crystal's relaxation moved far from the starting structure.", "Spin–orbit coupling takes the ground state's density of states at the Fermi level from 0.76 to 0.99 per eV per atom. So large a change may come from a sharp peak, and is then unreliable."]}, "run_times": {"this_property": ["Our DFT code, r²SCAN single point with Bader charges (6 atoms, 486 k-points): 21 s on 4 vCPUs (AMD EPYC)."]}}